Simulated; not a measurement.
{"material": "amorphous Si₉₂Sc₈ oxynitride with 36% N", "family": "silicate, aluminate and oxynitride glasses", "design": {"Al": 0, "Mg": 0, "Sr": 0, "La": 0, "Y": 0, "Sc": 8, "Ta": 0, "Ti": 0, "nitrogen": 36}, "nominal_atomic_percent": {"Si": 34.57, "Sc": 3.01, "O": 39.95, "N": 22.47}, "method": "One small cell of this glass, which a learned potential quenched from the melt. r²SCAN in the DFT code relaxed the atoms without spin, in a cell whose volume the potential had set, and HSE06 was run on the result. A gap lies between a cell's highest filled and lowest empty levels at Γ, so tail and defect states count. The formation energy is from the elements' crystals and O₂ and N₂ molecules, with no correction. The quench is many orders of magnitude faster than any real melt's, and the glass has no hydrogen or pores, so a deposited film may be denser or lighter. This composition may crystallise, unmix or lose nitrogen when it is really melted.", "check_against_measurements": "None of these values has been checked against measurements.", "atoms_in_the_cell": {"N": 17, "O": 31, "Sc": 3, "Si": 26}, "shows_crystalline_order": false, "formation_energy_ev_per_atom": -2.235, "r2scan_gap_ev": 3.228, "hse06_gap_ev": 4.219, "relaxation": {"converged": true, "steps": 7, "energy_change_ev": -0.121, "largest_force_left_ev_per_angstrom": 0.066}, "structure_from_the_learned_potential": {"cubic_cell_side_angstrom": 9.957, "positions_angstrom": {"N": [[5.514, 1.712, 4.175], [5.351, 1.871, 7.432], [5.742, 9.238, 6.534], [2.771, 6.893, 8.168], [5.468, 8.472, 3.941], [3.356, 0.638, 5.893], [8.276, 2.51, 7.961], [3.76, 7.218, 5.503], [0.233, 0.36, 5.665], [1.457, 9.192, 9.621], [1.588, 8.524, 6.769], [7.401, 5.344, 0.692], [9.669, 7.024, 0.29], [9.363, 0.098, 0.838], [7.845, 5.911, 8.228], [6.94, 4.004, 3.356], [8.629, 5.011, 5.608]], "O": [[8.95, 7.629, 6.187], [0.753, 1.964, 9.082], [9.777, 7.717, 2.908], [1.982, 9.033, 4.026], [3.778, 3.215, 5.529], [2.248, 1.414, 1.108], [3.175, 5.034, 0.14], [1.381, 5.819, 5.829], [1.78, 6.375, 2.004], [3.734, 9.596, 8.363], [6.805, 0.948, 9.581], [7.213, 6.741, 2.975], [6.092, 3.672, 9.027], [6.489, 6.727, 5.968], [2.449, 3.864, 2.247], [7.24, 1.681, 2.041], [6.212, 4.006, 6.095], [0.578, 3.987, 7.442], [7.957, 9.298, 3.899], [9.688, 4.304, 9.715], [0.649, 3.249, 5.059], [6.949, 9.039, 1.539], [4.166, 6.036, 2.487], [9.906, 1.558, 3.274], [4.705, 2.613, 1.83], [5.255, 6.215, 9.063], [9.18, 9.016, 8.241], [2.865, 1.675, 3.527], [9.291, 5.241, 2.414], [3.965, 4.498, 7.621], [8.124, 2.274, 5.134]], "Sc": [[9.952, 9.567, 3.248], [3.564, 7.659, 3.474], [6.74, 0.418, 5.101]], "Si": [[8.807, 5.664, 9.652], [9.677, 3.128, 8.538], [4.832, 3.424, 6.753], [0.173, 6.545, 1.929], [1.951, 9.731, 5.501], [9.771, 8.662, 9.742], [2.472, 8.583, 8.414], [3.918, 1.807, 4.736], [6.526, 5.235, 9.214], [7.627, 5.287, 2.38], [7.449, 3.848, 5.05], [0.321, 4.557, 5.969], [9.787, 8.896, 6.737], [9.735, 1.92, 4.812], [6.068, 2.549, 2.798], [3.771, 5.643, 8.744], [4.579, 0.338, 7.139], [2.432, 6.887, 6.459], [1.02, 0.839, 0.222], [3.083, 2.395, 2.1], [7.955, 6.335, 6.539], [5.368, 7.857, 5.592], [2.981, 5.292, 1.719], [7.594, 0.497, 0.978], [6.761, 2.219, 8.511], [6.9, 8.323, 3.035]]}}, "structure_relaxed_by_dft": {"cubic_cell_side_angstrom": 9.957, "positions_angstrom": {"N": [[5.538, 1.686, 4.193], [5.362, 1.873, 7.418], [5.734, 9.266, 6.476], [2.77, 6.893, 8.166], [5.422, 8.406, 3.889], [3.351, 0.632, 5.901], [8.284, 2.491, 7.98], [3.762, 7.199, 5.513], [0.216, 0.357, 5.674], [1.461, 9.186, 9.639], [1.596, 8.535, 6.788], [7.38, 5.342, 0.678], [9.651, 7.018, 0.287], [9.362, 0.108, 0.827], [7.838, 5.899, 8.217], [6.928, 4.019, 3.348], [8.632, 5.03, 5.613]], "O": [[8.964, 7.646, 6.194], [0.767, 1.97, 9.075], [9.828, 7.742, 2.852], [1.969, 9.018, 4.051], [3.789, 3.199, 5.52], [2.241, 1.384, 1.136], [3.133, 4.999, 0.109], [1.365, 5.844, 5.821], [1.786, 6.349, 1.995], [3.74, 9.581, 8.353], [6.774, 0.97, 9.609], [7.264, 6.759, 2.953], [6.085, 3.684, 9.008], [6.495, 6.751, 5.954], [2.436, 3.839, 2.235], [7.257, 1.699, 2.047], [6.214, 4.014, 6.081], [0.576, 4.037, 7.462], [7.919, 9.283, 3.923], [9.665, 4.299, 9.722], [0.67, 3.262, 5.076], [6.951, 9.052, 1.541], [4.174, 5.988, 2.44], [9.921, 1.544, 3.291], [4.708, 2.619, 1.851], [5.231, 6.212, 9.072], [9.189, 9.009, 8.264], [2.894, 1.659, 3.536], [9.289, 5.237, 2.391], [3.96, 4.51, 7.587], [8.149, 2.323, 5.131]], "Sc": [[9.929, 9.542, 3.339], [3.557, 7.577, 3.476], [6.816, 0.495, 5.175]], "Si": [[8.79, 5.659, 9.646], [9.68, 3.138, 8.54], [4.835, 3.427, 6.737], [0.178, 6.536, 1.916], [1.955, 9.732, 5.506], [9.772, 8.655, 9.768], [2.48, 8.581, 8.426], [3.935, 1.786, 4.748], [6.511, 5.243, 9.201], [7.624, 5.292, 2.357], [7.447, 3.885, 5.033], [0.324, 4.572, 5.977], [9.794, 8.908, 6.767], [9.745, 1.942, 4.809], [6.076, 2.536, 2.814], [3.763, 5.626, 8.739], [4.581, 0.34, 7.136], [2.426, 6.897, 6.462], [1.009, 0.848, 0.225], [3.086, 2.378, 2.109], [7.947, 6.357, 6.542], [5.357, 7.869, 5.553], [2.97, 5.258, 1.692], [7.582, 0.511, 0.986], [6.762, 2.228, 8.52], [6.882, 8.322, 3.028]]}}, "run_times": ["a learned potential's quench at 7 K/ps in LAMMPS, 4 melts to a run, 4 runs (399 to 402 atoms): 4,340 to 5,658 s each on 4 vCPUs (AMD EPYC).", "a learned potential's quench of 6 small cells in LAMMPS (80 atoms): 275 s on 4 vCPUs (AMD EPYC).", "r²SCAN relaxation, 6 runs (77 to 82 atoms): 17 to 62 s each on 16 vCPUs (AMD EPYC, Intel Xeon).", "r²SCAN single point, 6 runs (77 to 82 atoms): 5 to 33 s each on 16 vCPUs (AMD EPYC, Intel Xeon).", "HSE06 single point, 6 runs (77 to 82 atoms): 10 to 36 s each on 16 vCPUs (AMD EPYC, Intel Xeon)."]}